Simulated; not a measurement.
{"material": "P4/mmm TiAl(101) on Pnma SnSe(100)", "family": "metals on semiconductors and insulators", "design": {"substrate": "SnSe", "film": "TiAl", "fit": 1}, "method": "One abrupt interface between two stoichiometric slabs in vacuum, at 0 K, with the film strained to the substrate. Indices are on the axes of each space group's standard setting. Each crystal was relaxed beforehand in r²SCAN+rVV10 in VASP. The learned potential PET-MAD ranked its faces and endings, and with D3 chose the arrangement, and but for magnetic metals and some other magnets set the film's thinning and inner displacements and each slab's far face, which DFT holds as they are. r²SCAN+rVV10 in our DFT code (PAW, 480 eV, dipole correction) relaxed up to 6 Å on each side of the interface, and the same atoms of each slab alone, for up to three pairs of endings. The values are those of the pair with the highest work of separation less the cost of its two cuts, which is the potential's less what the bare slabs gain in DFT. Band edges are those of the unstrained bulk crystals in HSE06, plus any spin–orbit shift from r²SCAN in VASP, lined up by the atoms' potentials in each slab's middle, and followed to the interface along any field there.", "check_against_measurements": {"summary": "The barriers were compared with published measurements on 249 pairs, whatever face was measured and with a pair's two barriers related by its measured gap, and were 0.45 eV off for electrons and 0.53 for holes (root mean square), with the largest misses on wide gaps. Their differences between two substrates under one metal beat predicting none, though for electrons only narrowly without the gaps of over 5 eV, but those between two metals on one substrate didn't: they were 0.44 eV off against 0.38, though 70% of those measured at 0.2 eV or more had the right sign. The works were compared with those of 62 pairs, mostly from liquid drops on ceramics or glass and then raised by 28% (the median by which the solid metals' calculated surface energies exceed their liquids' measured surface tensions), and were 0.76 J/m² too high on average, most of all on nitrides, SiC and diamond, and their differences were worse than predicting none (1.04 against 0.54 J/m²). The dipole is unchecked. Where two metals' barriers were calculated to differ by 0.65 eV or more, the measured difference was typically a third of that, so a ranking of metals is the calculation's, and may not hold in real contacts. The 25 electron barriers that were calculated at 0.6 eV or less, with 1.5 eV or more for holes, were 0.5 eV too low on average. About a fifth of the library was added after this comparison: most of its magnets, ordered alloys and semimetals, every crystal of over 24 atoms, and those with Pr, Nd or a noble gas. Eleven electron barriers with those metals, seven of them Cr's, were then 0.77 eV off, or 0.43 without Cr on BN, which was 2.2 eV too low. Three more were stopped unfinished.", "properties": {"electron barrier": {"bar": "missed, with an error in a change of substrate of 0.63 eV, against a bar of 0.40 and 1.31 for predicting no change", "least_change_taken_as_resolved": "0.65 eV"}, "hole barrier": {"bar": "missed, with an error in a change of substrate of 0.80 eV, against a bar of 0.40 and 1.71 for predicting no change", "least_change_taken_as_resolved": "0.8 eV"}}, "failed": {"a barrier's change between two metals on one substrate": "an error of 0.44 eV, against a bar of 0.40 and 0.38 for predicting no change", "work of separation": "an error in a change of 1.04 J/m², against a bar of 0.45 and 0.54 for predicting no change"}}, "known_limit": "Against measurements of liquid metals on crystals with a gap, this method's works of separation did worse than predicting no change. They are those of ideal, clean faces, and can be many times the measured ones, above all on diamond, SiC and nitrides.", "warnings": ["Nothing tests how far the two crystals would react in time, or whether this interface could be grown. Other faces, endings or oxygen contents can give very different values."], "caution": "Some of these results are doubtful; see the notes after them.", "substrate": {"formula": "SnSe", "space_group": "Pnma", "lattice_lengths_A": [11.486, 4.112, 4.608], "face": "(100)", "cells_in_the_ending": 1, "outer_planes_before_relaxing": "Sn, Se at 0.3 Å, Se at 2.7 Å", "on_the_relaxed_bare_face": "each element's outermost atom lies at a depth of 0.0 Å for Sn and 0.3 Å for Se", "hse06_gap_eV": 0.98, "r2scan_rvv10_gap_without_spin_orbit_coupling_eV": 0.84, "spin_orbit_coupling_included": true, "bare_ionisation_energy_eV": 4.73, "bare_electron_affinity_eV": 3.75}, "film": {"formula": "TiAl", "space_group": "P4/mmm", "lattice_lengths_A": [2.806, 2.806, 4.061], "face": "(101)", "cells_in_the_ending": 1, "outer_planes_before_relaxing": "TiAl, TiAl at 2.3 Å", "on_the_relaxed_bare_face": "each element's outermost atom lies at a depth of 0.0 Å for Al and 0.1 Å for Ti", "note": "The lattice lengths are the unstrained crystal's, and the bare levels the strained film's.", "bare_work_function_eV": 4.37}, "fit": "8 cells of TiAl(101) on 6 of SnSe(100), with [10-1] along [012], in 113.7 Å² and 176 atoms; the film is strained by +2.2% and +0.4% in the plane and −0.3% along its normal", "values": {"electron_barrier_eV": 0.5, "hole_barrier_eV": 0.48, "work_of_separation_J_per_m2": 1.77, "shortest_distance_across_A": 2.43, "interface_dipole_eV": 0.13}, "standard_errors": {}, "definitions": {"electron_barrier_eV": "The substrate's conduction edge less the Fermi level.", "hole_barrier_eV": "The Fermi level less the substrate's valence edge.", "work_of_separation_J_per_m2": "The energy to part the interface into two relaxed slabs, with the film still strained.", "shortest_distance_across_A": "The shortest distance between an atom of the substrate and one of the film.", "interface_dipole_eV": "How far joining raises the film's levels against the substrate's, from where a common vacuum level puts them."}, "search": ["the learned potential PET-MAD, with D3's dispersion, relaxed 32 placings, and has a work of separation of 1.82 J/m² for this one", "SnSe ends, before relaxing and in one cell of its face, in Sn, Se at 0.3 Å, Se at 2.7 Å", "TiAl ends, before relaxing and in one cell of its face, in TiAl, TiAl at 2.3 Å", "TiAl's (101) is (111) on the fcc-like axes that are often used for it"], "other_endings": [], "bonding": "shortest distance across 2.43 Å (Al–Se, the film's atom first); contacts within 1.17 times their covalent radii and 0.7 Å of both atoms' shortest: Al–Se 5.3 per nm² at 2.43–2.77 Å, Ti–Se 10.6 per nm² at 2.49–2.68 Å, Al–Sn 3.5 per nm² at 2.86–3.02 Å, Ti–Sn 6.2 per nm² at 2.87–3.03 Å", "structure": {"cell_A": [[4.112, 9.216, 0.0], [-12.337, 0.0, 0.0], [0.0, 0.0, 46.08]], "symbols": "Sn Se Se Sn Sn Se Se Sn Sn Se Se Sn Sn Se Se Sn Sn Se Se Sn Sn Se Se Sn Sn Se Se Sn Sn Se Se Sn Sn Se Se Sn Sn Se Se Sn Sn Se Se Sn Sn Se Se Sn Sn Se Se Sn Sn Se Se Sn Sn Se Se Sn Sn Se Se Sn Sn Se Se Sn Sn Se Se Sn Sn Se Se Sn Sn Se Se Sn Sn Se Se Sn Sn Se Se Sn Sn Se Se Sn Sn Se Se Sn Ti Al Ti Al Ti Al Ti Al Ti Al Ti Al Ti Al Ti Al Ti Al Ti Al Ti Al Ti Al Ti Al Ti Al Ti Al Ti Al Ti Al Ti Al Ti Al Ti Al Ti Al Ti Al Ti Al Ti Al Ti Al Ti Al Ti Al Ti Al Ti Al Ti Al Ti Al Ti Al Ti Al Ti Al Ti Al Ti Al Ti Al Ti Al Ti Al Ti Al", "substrate_atoms": 96, "positions_from_the_learned_potential_A": [[-5.16, 4.13, 7.07], [-7.21, 2.27, 7.37], [-5.16, 4.58, 9.77], [-7.21, 1.81, 10.07], [-5.14, 2.87, 12.83], [-7.2, 0.09, 13.17], [-5.14, 2.39, 15.56], [-7.2, 0.56, 15.89], [-5.14, 4.04, 18.57], [-7.2, 2.22, 18.91], [-5.14, 4.52, 21.3], [-7.2, 1.74, 21.63], [-5.07, 2.89, 24.34], [-7.2, 0.3, 24.47], [-6.23, 4.82, 27.83], [-9.8, 2.79, 27.35], [-5.16, 8.73, 7.07], [-7.21, 6.88, 7.37], [-5.16, 9.18, 9.77], [-7.21, 6.42, 10.07], [-5.14, 7.48, 12.83], [-7.2, 4.7, 13.17], [-5.14, 7.0, 15.56], [-7.2, 5.17, 15.89], [-5.14, 8.65, 18.57], [-7.2, 6.82, 18.91], [-5.14, 9.13, 21.3], [-7.2, 6.35, 21.63], [-5.06, 7.69, 24.27], [-7.21, 4.66, 24.44], [-7.65, 7.92, 27.94], [-8.96, 5.62, 26.38], [-1.04, 4.13, 7.07], [-3.1, 2.27, 7.37], [-1.05, 4.58, 9.77], [-3.1, 1.81, 10.07], [-1.03, 2.87, 12.83], [-3.08, 0.09, 13.17], [-1.03, 2.39, 15.56], [-3.08, 0.56, 15.89], [-1.03, 4.04, 18.57], [-3.08, 2.22, 18.91], [-1.03, 4.52, 21.3], [-3.08, 1.74, 21.63], [-0.98, 3.06, 24.36], [-3.01, 0.3, 24.74], [-3.18, 3.46, 27.88], [-5.47, 1.89, 27.27], [-1.04, 8.73, 7.07], [-3.1, 6.88, 7.37], [-1.05, 9.18, 9.77], [-3.1, 6.42, 10.07], [-1.03, 7.48, 12.83], [-3.08, 4.7, 13.17], [-1.03, 7.0, 15.56], [-3.08, 5.17, 15.89], [-1.03, 8.65, 18.57], [-3.08, 6.82, 18.91], [-1.03, 9.13, 21.3], [-3.08, 6.35, 21.63], [-0.98, 7.83, 24.21], [-3.08, 4.75, 24.75], [-8.21, 0.3, 27.87], [-3.99, 6.48, 27.02], [-9.27, 4.13, 7.07], [1.01, 2.27, 7.37], [-9.27, 4.58, 9.77], [-11.33, 1.81, 10.07], [-9.25, 2.87, 12.83], [-11.31, 0.09, 13.17], [-9.25, 2.39, 15.56], [-11.31, 0.56, 15.89], [-9.25, 4.04, 18.57], [-11.31, 2.22, 18.91], [-9.25, 4.52, 21.3], [-11.31, 1.74, 21.63], [-9.3, 2.95, 24.04], [-11.23, 0.22, 24.71], [0.01, 4.42, 27.86], [-0.41, 1.72, 27.25], [3.07, 8.73, 7.07], [1.01, 6.88, 7.37], [3.07, 9.18, 9.77], [1.01, 6.42, 10.07], [3.08, 7.48, 12.83], [1.03, 4.7, 13.17], [3.08, 7.0, 15.56], [1.03, 5.17, 15.89], [3.08, 8.65, 18.57], [1.03, 6.82, 18.91], [3.08, 9.13, 21.3], [1.03, 6.35, 21.63], [3.13, 7.89, 24.02], [1.13, 4.84, 24.53], [1.29, 7.34, 27.83], [-1.33, 8.06, 27.33], [-2.23, 2.68, 38.9], [-4.53, 0.97, 39.01], [0.48, 8.76, 36.63], [-3.89, 2.42, 36.66], [-2.98, 1.01, 34.35], [-3.24, 3.89, 34.35], [-2.33, 2.48, 32.09], [-4.66, 0.74, 32.08], [0.39, 8.6, 29.8], [-3.99, 2.16, 29.87], [-0.17, 7.28, 38.9], [-2.48, 5.57, 39.01], [-1.58, 4.15, 36.63], [-1.83, 7.03, 36.66], [-0.92, 5.62, 34.35], [-1.18, 8.5, 34.35], [-0.29, 7.08, 32.06], [-2.61, 5.35, 32.04], [-1.6, 3.93, 29.77], [-1.98, 6.81, 29.82], [-4.8, 3.83, 38.9], [-7.1, 2.12, 39.01], [-6.2, 0.69, 36.63], [-6.46, 3.57, 36.66], [-5.55, 2.16, 34.35], [-5.81, 5.04, 34.35], [-4.9, 3.64, 32.04], [-7.2, 1.87, 32.08], [-6.25, 0.52, 29.66], [-6.59, 3.3, 29.82], [-2.74, 8.44, 38.9], [-5.05, 6.73, 39.01], [-4.15, 5.3, 36.63], [-4.4, 8.18, 36.66], [-3.49, 6.77, 34.35], [-7.86, 0.43, 34.35], [-2.84, 8.25, 32.05], [-5.16, 6.47, 32.06], [-4.25, 5.12, 29.63], [-4.53, 7.93, 29.84], [-7.37, 4.98, 38.9], [-9.68, 3.27, 39.01], [-8.77, 1.84, 36.63], [-9.03, 4.73, 36.66], [-8.12, 3.31, 34.35], [-8.38, 6.19, 34.35], [-7.48, 4.76, 32.05], [-9.79, 3.06, 32.08], [-8.9, 1.69, 29.87], [-9.12, 4.51, 29.78], [-9.42, 0.37, 38.9], [-7.62, 7.88, 39.01], [-6.72, 6.45, 36.63], [-11.09, 0.12, 36.66], [-6.06, 7.92, 34.35], [-10.43, 1.59, 34.35], [-9.51, 0.15, 32.08], [-7.72, 7.66, 32.06], [-6.87, 6.29, 29.75], [-11.14, 0.03, 29.87], [2.4, 6.13, 38.9], [0.09, 4.42, 39.01], [0.99, 3.0, 36.63], [0.74, 5.88, 36.66], [1.65, 4.47, 34.35], [1.39, 7.35, 34.35], [2.3, 5.93, 32.05], [-0.02, 4.2, 32.07], [0.88, 2.79, 29.79], [0.67, 5.75, 29.86], [0.34, 1.52, 38.9], [2.15, 9.03, 39.01], [3.05, 7.6, 36.63], [-1.32, 1.27, 36.66], [3.7, 9.07, 34.35], [-0.67, 2.74, 34.35], [0.25, 1.33, 32.1], [2.03, 8.81, 32.08], [2.98, 7.42, 29.77], [-1.4, 1.07, 29.88]], "relaxed_positions_A": [[-5.16, 4.13, 7.07], [-7.21, 2.27, 7.37], [-5.16, 4.58, 9.77], [-7.21, 1.81, 10.07], [-5.14, 2.87, 12.83], [-7.2, 0.09, 13.17], [-5.14, 2.39, 15.56], [-7.2, 0.56, 15.89], [-5.14, 4.04, 18.57], [-7.2, 2.22, 18.91], [-5.14, 4.52, 21.3], [-7.2, 1.74, 21.63], [-5.04, 2.88, 24.32], [-7.2, 0.26, 24.49], [-6.23, 4.83, 27.84], [-9.67, 2.88, 27.4], [-5.16, 8.73, 7.07], [-7.21, 6.88, 7.37], [-5.16, 9.18, 9.77], [-7.21, 6.42, 10.07], [-5.14, 7.48, 12.83], [-7.2, 4.7, 13.17], [-5.14, 7.0, 15.56], [-7.2, 5.17, 15.89], [-5.14, 8.65, 18.57], [-7.2, 6.82, 18.91], [-5.14, 9.13, 21.3], [-7.2, 6.35, 21.63], [-5.05, 7.64, 24.26], [-7.2, 4.63, 24.42], [-7.62, 7.86, 27.95], [-9.09, 5.63, 26.23], [-1.04, 4.13, 7.07], [-3.1, 2.27, 7.37], [-1.05, 4.58, 9.77], [-3.1, 1.81, 10.07], [-1.03, 2.87, 12.83], [-3.08, 0.09, 13.17], [-1.03, 2.39, 15.56], [-3.08, 0.56, 15.89], [-1.03, 4.04, 18.57], [-3.08, 2.22, 18.91], [-1.03, 4.52, 21.3], [-3.08, 1.74, 21.63], [-0.99, 2.98, 24.44], [-3.0, 0.31, 24.76], [-3.16, 3.46, 27.88], [-5.45, 1.87, 27.26], [-1.04, 8.73, 7.07], [-3.1, 6.88, 7.37], [-1.05, 9.18, 9.77], [-3.1, 6.42, 10.07], [-1.03, 7.48, 12.83], [-3.08, 4.7, 13.17], [-1.03, 7.0, 15.56], [-3.08, 5.17, 15.89], [-1.03, 8.65, 18.57], [-3.08, 6.82, 18.91], [-1.03, 9.13, 21.3], [-3.08, 6.35, 21.63], [-0.96, 7.79, 24.27], [-3.06, 4.72, 24.75], [-8.21, 0.27, 27.87], [-4.05, 6.49, 27.04], [-9.27, 4.13, 7.07], [1.01, 2.27, 7.37], [-9.27, 4.58, 9.77], [-11.33, 1.81, 10.07], [-9.25, 2.87, 12.83], [-11.31, 0.09, 13.17], [-9.25, 2.39, 15.56], [-11.31, 0.56, 15.89], [-9.25, 4.04, 18.57], [-11.31, 2.22, 18.91], [-9.25, 4.52, 21.3], [-11.31, 1.74, 21.63], [-9.28, 2.88, 24.09], [-11.21, 0.18, 24.72], [-0.05, 4.46, 27.89], [-0.29, 1.71, 27.25], [3.07, 8.73, 7.07], [1.01, 6.88, 7.37], [3.07, 9.18, 9.77], [1.01, 6.42, 10.07], [3.08, 7.48, 12.83], [1.03, 4.7, 13.17], [3.08, 7.0, 15.56], [1.03, 5.17, 15.89], [3.08, 8.65, 18.57], [1.03, 6.82, 18.91], [3.08, 9.13, 21.3], [1.03, 6.35, 21.63], [3.14, 7.91, 24.0], [1.13, 4.81, 24.48], [1.36, 7.47, 27.8], [-1.31, 8.01, 27.33], [-2.24, 2.68, 38.93], [-4.55, 0.97, 39.05], [0.47, 8.76, 36.67], [-3.9, 2.42, 36.69], [-2.99, 1.01, 34.39], [-3.25, 3.89, 34.39], [-2.34, 2.49, 32.12], [-4.67, 0.73, 32.09], [0.35, 8.59, 29.79], [-3.99, 2.18, 29.88], [-0.19, 7.29, 38.93], [-2.49, 5.58, 39.05], [-1.59, 4.15, 36.67], [-1.85, 7.03, 36.69], [-0.94, 5.62, 34.39], [-1.19, 8.5, 34.39], [-0.3, 7.06, 32.07], [-2.62, 5.36, 32.07], [-1.64, 3.94, 29.81], [-1.99, 6.81, 29.83], [-4.81, 3.83, 38.93], [-7.12, 2.12, 39.05], [-6.22, 0.69, 36.67], [-6.47, 3.57, 36.69], [-5.56, 2.16, 34.39], [-5.82, 5.04, 34.39], [-4.91, 3.63, 32.05], [-7.21, 1.87, 32.09], [-6.27, 0.53, 29.66], [-6.58, 3.31, 29.82], [-2.76, 8.44, 38.93], [-5.06, 6.73, 39.05], [-4.16, 5.3, 36.67], [-4.42, 8.18, 36.69], [-3.51, 6.77, 34.39], [-7.88, 0.44, 34.39], [-2.85, 8.24, 32.07], [-5.17, 6.47, 32.08], [-4.27, 5.11, 29.65], [-4.51, 7.93, 29.84], [-7.38, 4.98, 38.93], [-9.69, 3.27, 39.05], [-8.79, 1.84, 36.67], [-9.04, 4.73, 36.69], [-8.13, 3.32, 34.39], [-8.39, 6.2, 34.39], [-7.5, 4.73, 32.08], [-9.8, 3.04, 32.1], [-8.89, 1.67, 29.88], [-9.12, 4.51, 29.81], [-9.44, 0.37, 38.93], [-7.63, 7.88, 39.05], [-6.73, 6.45, 36.67], [-11.1, 0.12, 36.69], [-6.08, 7.92, 34.39], [-10.45, 1.59, 34.39], [-9.55, 0.12, 32.08], [-7.75, 7.65, 32.09], [-6.88, 6.3, 29.8], [-11.19, 0.01, 29.87], [2.38, 6.13, 38.93], [0.08, 4.42, 39.05], [0.98, 3.0, 36.67], [0.72, 5.88, 36.69], [1.63, 4.47, 34.39], [1.38, 7.35, 34.39], [2.28, 5.9, 32.07], [-0.03, 4.2, 32.09], [0.87, 2.81, 29.79], [0.66, 5.75, 29.86], [0.33, 1.53, 38.93], [2.13, 9.03, 39.05], [3.04, 7.6, 36.67], [-1.33, 1.27, 36.69], [3.69, 9.08, 34.39], [-0.68, 2.74, 34.39], [0.22, 1.32, 32.1], [2.02, 8.81, 32.1], [2.93, 7.45, 29.8], [-1.44, 1.07, 29.89]], "largest_force_eV_per_A": 0.033}, "notes_on_the_results": {"warnings": ["The joined cell has rearranged, moving an atom of Se in SnSe by 4.0 Å, and another search could end elsewhere."]}, "run_times": ["structure search with the learned potential PET-MAD and D3 (176 atoms): 463 s on 16 vCPUs (Intel Xeon).", "r²SCAN+rVV10 potentials and edges of a bulk crystal in our DFT code (8 atoms): 18 s on 16 vCPUs (AMD EPYC).", "HSE06 band edges of a bulk crystal in our DFT code (8 atoms): 15 s on 16 vCPUs (AMD EPYC).", "r²SCAN+rVV10 relaxation of a slab in our DFT code, 3 runs (80 to 176 atoms): 84 to 464 s each on 16 vCPUs (AMD EPYC, Intel Xeon).", "r²SCAN+rVV10 single point of a slab in our DFT code (176 atoms): 419 s on 60 vCPUs (Intel Xeon).", "r²SCAN+rVV10 single point of a slab in our DFT code, 2 runs (80 to 96 atoms): 173 to 207 s each on 16 vCPUs (AMD EPYC, Intel Xeon)."]}